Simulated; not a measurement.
{"formula": "BaSr3Bi4O12", "space_group": "P1", "property": "effective masses", "method": {"name": "r²SCAN without spin–orbit coupling or phonons, as the bare bands' conductivity masses, averaged over each edge's carriers at 300 K", "program": "The DFT code and BoltzTraP2 26.3.1", "known_error": "In our tests against HSE06 with spin–orbit coupling, r²SCAN's mean masses were 8% off for the electrons of 12 semiconductors and 13% off for the holes of nine, which were mostly too light."}, "notes": ["A carrier's mass is the harmonic mean over directions.", "The distance to the next band is the least at one k-point, among the states within 0.1 eV of the edge.", "Spin–orbit coupling on its heavy atoms can change the masses markedly.", "Coordinates of k are in the reciprocal axes of the conventional cell."], "caution": "Some of these results are doubtful; see the notes after them.", "structure": {"cell": {"a": 6.004, "b": 6.134, "c": 8.571, "alpha": 89.85, "beta": 89.69, "gamma": 89.89}, "sites": [["Ba", "1a", -0.0007, 0.0023, -0.0005], ["Sr", "1a", 0.0189, 0.0865, 0.4987], ["Sr", "1a", 0.4919, 0.5795, 0.4994], ["Sr", "1a", 0.5197, 0.4894, 0.0008], ["Bi", "1a", 0.004, 0.5364, 0.7451], ["Bi", "1a", 0.0041, 0.5384, 0.2549], ["Bi", "1a", 0.5071, 0.0342, 0.7452], ["Bi", "1a", 0.5079, 0.0353, 0.2562], ["O", "1a", 0.1049, 0.5514, 0.9818], ["O", "1a", 0.1949, 0.8154, 0.6885], ["O", "1a", 0.224, 0.841, 0.3061], ["O", "1a", 0.2801, 0.3317, 0.6903], ["O", "1a", 0.3116, 0.3153, 0.31], ["O", "1a", 0.4349, 0.0763, 0.0163], ["O", "1a", 0.6103, 0.9912, 0.4926], ["O", "1a", 0.6903, 0.7443, 0.2023], ["O", "1a", 0.7165, 0.7264, 0.7978], ["O", "1a", 0.7916, 0.235, 0.2175], ["O", "1a", 0.8018, 0.2577, 0.7923], ["O", "1a", 0.9026, 0.5005, 0.5075]], "relaxed_in": "r²SCAN", "starting_structure": "a guess, made by putting other elements into another crystal's structure, and relaxing or resizing it with learned potentials"}, "values": {"electron_mass_mₑ": 0.4, "electron_masses_by_direction_mₑ": {"at 28° from the normal to the bc plane": 0.29, "at 7° from b": 0.48, "at 8° from [101]": 0.54}, "electron_density_of_states_mass_mₑ": 0.41, "effective_density_of_conduction_states_at_300_K_per_cm3": 6.7e+18, "conduction_bottom_at": "zone-boundary point k = (0.5, 0, 0.5)", "distance_to_the_next_conduction_band_eV": 0.08, "hole_mass_mₑ": 1.1, "hole_masses_by_direction_mₑ": {"at 7° from [110]": 0.52, "at 8° from [1−10]": 1.4, "along c": 6.3}, "hole_density_of_states_mass_mₑ": 3.0, "effective_density_of_valence_states_at_300_K_per_cm3": 1.3e+20, "valence_top_at": "near k = (0.5, 0.5, 0.23)", "distance_to_the_next_valence_band_eV": 0.02}, "ground_state": {"method": "r²SCAN", "program": "dft", "energy_above_hull_meV_per_atom": 6, "magnetic_order": "none"}, "notes_on_the_results": {"notes": ["HSE06 puts the valence top at zone-boundary point k = (0.5, 0.5, 0), so the holes' masses may differ from these.", "The remaining notes are on the crystal's structure and ground state.", "At its size, the gap in r²SCAN is typically 20 to 40% too narrow, by our tests, and can be under half the real one."]}, "run_times": {"this_property": ["r²SCAN single point with band energies, 6 runs (20 atoms, 72 k-points): from 15 s (bands at 1 k-point) to 72 s (bands at 289 k-points) on 16 vCPUs, summing to 4.7 min.", "BoltzTraP2, band interpolation and Boltzmann transport (20 atoms, 4 bands, 612 irreducible k-points): 8 s on 4 vCPUs (AMD EPYC).", "Together these used 75 vCPU-minutes."]}}